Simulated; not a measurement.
{"formula": "Cs2LiScAs2", "space_group": "Ibam", "property": "orbital make-up of the electronic states", "method": {"name": "r²SCAN+rVV10, with Löwdin's projections of the states", "program": "our DFT code", "known_error": "In our tests on 61 crystals, our DFT code and VASP agreed within 0.05 eV on a centre and 1 point on a share nine times in ten, but another choice of orbitals often changes a share by 10 to 60% of itself, and typically moves a centre by 0.1 eV, or by 0.3 for an early metal's d and 0.7 for a metal's p."}, "notes": ["Our DFT code projects the states on free atoms' orbitals, made orthogonal by Löwdin's method, and our own script averages over energy, so counts and shares are approximate.", "A shell's centre is the mean energy of the middle 80% of its filled states, over all its element's atoms, and its marks are the means around their 10% and 90% points. Its count includes its share of the bonds, so a formally empty shell has one too.", "Energies are from the valence-band top, and states are counted down to −17 eV. A shell may have gaps between its marks, so its centre is a mean and needn't be a level. Weight in a distant band can pull a mark far out, and the centre too.", "The shares of the highest filled and the lowest empty state are means over any states that are degenerate with them. Those within 0.3 eV can differ, since a flatter band nearby can outweigh that state.", "The rest of the states lies in shells that aren't named, such as most elements' outer s, or in no orbital, as between the atoms. At the lowest empty state it is so large that the named shells are a poor description. Most metals' empty p shells aren't projected on, so their neighbours' counts and shares take in part of that weight.", "The empty d shell of Cs isn't projected on, so the other atoms' shares take in part of that weight.", "The d shell of Sc is wide enough to take in part of the neighbours' states, so its weight in the filled states can be too high.", "These states are calculated without spin–orbit coupling, which would split Cs 5p.", "The remaining notes are on the crystal's structure and ground state.", "The gap in r²SCAN+rVV10 is typically 20 to 30% too narrow, by our tests."], "structure": {"cell": {"a": 6.714, "b": 16.308, "c": 6.746}, "sites": [["Cs", "8j", 0.2146, 0.1807, 0], ["Li", "4a", 0, 0, 0.25], ["Sc", "4b", 0.5, 0, 0.25], ["As", "8j", 0.2324, 0.4178, 0]], "relaxed_in": "r²SCAN+rVV10", "starting_structure": "a guess, made by putting other elements into another crystal's structure, and relaxing or resizing it with learned potentials"}, "values": {"filled_shells": {"Cs 5p": {"electrons_per_atom": 5.9, "centre_eV": -9.55, "lower_mark_eV": -10.2, "upper_mark_eV": -9.0}, "Sc 3d": {"electrons_per_atom": 1.7, "centre_eV": null, "lower_mark_eV": null, "upper_mark_eV": -0.7}, "As 4s": {"electrons_per_atom": 1.7, "centre_eV": -9.34, "lower_mark_eV": -10.3, "upper_mark_eV": -8.7}, "As 4p": {"electrons_per_atom": 4.5, "centre_eV": -1.25, "lower_mark_eV": -2.2, "upper_mark_eV": -0.7}}, "shares_within_0.3_eV_of_the_valence_band_top_percent": {"As 4p": 88, "Sc 3d": 5, "the rest": 7}, "shares_within_0.3_eV_of_the_conduction_band_bottom_percent": {"Sc 3d": 59, "As 4p": 4, "As 4s": 1, "the rest": 36}, "shares_of_the_highest_filled_state_percent": {"As 4p": 93, "Sc 3d": 1, "the rest": 5}, "shares_of_the_lowest_empty_state_percent": {"Sc 3d": 40, "the rest": 60}}, "ground_state": {"method": "r²SCAN+rVV10", "program": "our DFT code", "energy_above_hull_meV_per_atom": 0, "magnetic_order": "none"}, "notes_on_the_results": {"notes": ["Part of Sc 3d lies far down, among the s bands, which pull its lower mark down to −6.0 eV, and can pull its centre too, which comes out at −1.36 eV, so neither is given as a value.", "The highest energy at which Cs 5p holds most of the states is −8.75 eV, and the next band begins 6.30 eV above that."]}, "run_times": {"this_property": ["Our DFT code, r²SCAN+rVV10 single point with density of states (12 atoms, 4×4×4 k-mesh, 9×9×9 k-mesh for the density of states): 29 s on 16 vCPUs (Intel Xeon)."]}}